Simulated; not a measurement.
{"formula": "SrYO(BO3)", "space_group": "Pnma", "property": "dielectric response", "method": {"name": "r²SCAN perturbation theory, at 0 K", "program": "dft", "known_error": "In our tests against measurements, in r²SCAN, electronic permittivities of main-group and closed-shell compounds were typically 4% too high (65 crystals), and static ones under 20 were 4% off (85, mostly measured at room temperature)."}, "notes": ["The indices and the reflectance, at normal incidence, hold well below the gap and above the vibrations, and the polarisability is by Clausius and Mossotti's relation. A single permittivity is a mean over directions, and the single index and the reflectance follow from the mean electronic permittivity. The principal indices are listed lowest first, and the birefringence is their spread.", "Tensors have x along a and y in the plane of a and b, and a Born tensor is that of the atom at its site's listed position, with a row for each direction of the field. An element's sites are numbered in the structure's order.", "The listed frequencies are harmonic, at Γ and transverse, with each degenerate set given once. Stability away from Γ wasn't calculated.", "The remaining notes are on the crystal's structure and ground state.", "The gap in r²SCAN is typically 20 to 30% too narrow, by our tests."], "values": {"static_permittivity": 10.7, "electronic_permittivity": 3.13, "ionic_permittivity": 7.52, "refractive_index": 1.77, "principal_refractive_indices": [1.744, 1.779, 1.787], "birefringence": 0.043, "reflectance_below_the_gap": 0.077, "electronic_polarisability_Å3_per_formula_unit": 9.5, "static_permittivity_tensor": [[8.43, 0, 0], [0, 11.5, 0], [0, 0, 12.0]], "electronic_permittivity_tensor": [[3.16, 0, 0], [0, 3.04, 0], [0, 0, 3.19]], "born_charges_e": [{"site": "Sr", "mean": 2.49, "tensor": [[2.63, 0, -0.24], [0, 2.27, 0], [-0.31, 0, 2.57]]}, {"site": "Y", "mean": 3.6, "tensor": [[3.36, 0, 0.42], [0, 4.08, 0], [0.39, 0, 3.37]]}, {"site": "B", "mean": 2.05, "tensor": [[2.82, 0, 0.34], [0, 0.39, 0], [0.16, 0, 2.94]]}, {"site": "O1", "mean": -2.33, "tensor": [[-2.02, 0, -0.12], [0, -2.68, 0], [-0.06, 0, -2.29]]}, {"site": "O2", "mean": -1.92, "tensor": [[-2.66, 0, -0.1], [0, -1.27, 0], [-0.08, 0, -1.84]]}, {"site": "O3", "mean": -1.98, "tensor": [[-2.05, 0, -0.68], [0, -1.55, 0], [-0.56, 0, -2.34]]}, {"site": "O4", "mean": -1.91, "tensor": [[-2.09, 0, 0.17], [0, -1.25, 0], [0.18, 0, -2.4]]}], "infrared_active_frequencies_cm-1": [85, 98, 106, 146, 156, 159, 170, 172, 198, 228, 239, 239, 257, 264, 306, 317, 394, 450, 461, 472, 510, 595, 599, 614, 623, 729, 921, 923, 1184, 1238, 1247, 1331], "permittivity_that_each_adds": [0.0, 0.23, 0.0, 0.0, 0.05, 1.06, 1.85, 0.36, 0.5, 0.39, 0.0, 0.0, 0.0, 1.21, 0.34, 0.1, 0.54, 0.3, 0.17, 0.05, 0.0, 0.0, 0.0, 0.0, 0.0, 0.04, 0.0, 0.0, 0.15, 0.11, 0.05, 0.01], "other_optical_frequencies_cm-1": [62, 82, 82, 90, 107, 112, 132, 139, 146, 149, 154, 172, 174, 180, 183, 184, 220, 222, 223, 227, 232, 236, 240, 245, 247, 258, 304, 309, 360, 388, 389, 395, 441, 441, 511, 518, 591, 596, 618, 623, 729, 729, 729, 919, 921, 1208, 1254, 1275, 1330], "highest_polar_longitudinal_frequency_cm-1": 1347}, "structure": {"cell": {"a": 10.925, "b": 3.643, "c": 9.628}, "sites": [["Sr", "4c", 0.0843, 0.25, 0.1561], ["Y", "4c", 0.1097, 0.25, 0.5828], ["B", "4c", 0.2059, 0.25, 0.8645], ["O", "4c", 0.0019, 0.25, 0.3855], ["O", "4c", 0.0786, 0.25, 0.8605], ["O", "4c", 0.2655, 0.25, 0.9907], ["O", "4c", 0.2701, 0.25, 0.7406]], "relaxed_in": "r²SCAN", "starting_structure": "a guess, made by putting other elements into another crystal's structure, and relaxing or resizing it with learned potentials"}, "ground_state": {"method": "r²SCAN", "program": "dft", "energy_above_hull_meV_per_atom": 0, "magnetic_order": "none"}, "notes_on_the_results": {"notes": ["Of the 7.52 that the ions add to the mean permittivity, 1.85 comes from the vibration at 170 cm⁻¹ (kinetic energy 74% O), 1.21 from that at 264 cm⁻¹ (64% O, 14% Sr, 11% B and 11% Y) and 1.06 from that at 159 cm⁻¹ (47% O and 45% Y). The lowest vibration that adds 0.1 or more is at 98 cm⁻¹ (47% Y, 33% Sr and 20% O), and adds 0.23. The polar vibrations' mean frequency, weighted by what each adds and taken over inverse squares, is 198 cm⁻¹.", "The lowest optical vibration's kinetic energy is 52% Y, 27% Sr and 21% O, and the highest one's 73% B and 27% O.", "The structure's symmetry forbids piezoelectricity."]}, "run_times": {"this_property": ["r²SCAN DFPT Γ-point phonons, permittivity and Born charges with their ground state (28 atoms, 32 k-points, further k-points of its own for the field's response): 83 s on 16 vCPUs (AMD EPYC)."]}}